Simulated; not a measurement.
{"property": "nucleation of a metal on a surface: a small cluster, flat against heaped", "metal": "Au", "atoms": 2, "substrate": "α-cristobalite SiO₂(101) with 4.9 F per nm²", "series": ["Au clusters on α-cristobalite SiO₂(101) with 4.9 F per nm², by the number of atoms", "Clusters of 2 atoms on α-cristobalite SiO₂(101) with 4.9 F per nm², by the metal", "Clusters of 2 Au atoms, by the substrate"], "slab": "The slab was cut from the bulk crystal, with two sheets of tetrahedra. Its lowest layers are held at the bulk's places, and their cut bonds are capped with H. Its top was annealed with the learned potential PET-MAD-S 1.6, and r²SCAN+rVV10 then chose among several forms. Its cell has 104 atoms.", "method": "Plane-wave PAW DFT, with a dipole correction, a 2×2 k-mesh and 0.03 eV of Gaussian smearing, from which the energies are extrapolated to none. r²SCAN+rVV10 (cutoff 570 eV) chose the structures. PBEsol (510 eV) and rev-vdW-DF2 (510 eV) relaxed those again wherever they give a value, with no wider search. All are on r²SCAN+rVV10's lattice. HSE06+D3(BJ) (510 eV) gives single points on r²SCAN+rVV10's structures. In the DFT code each final energy had a search for lower electronic states with collinear spins, which doesn't try every magnetic order. There is no spin–orbit, zero-point or thermal term, and no vibrations were calculated. The free atom is in each method's lowest state, which needn't be the real atom's.", "search": "The learned potentials PET-MAD-S v1.6.0 and PET-OMat-S v1.0.0 (with D3) and a third one relaxed 350 random, grown and altered starts, and any that split or came within 4.3 Å of its periodic image was dropped. r²SCAN+rVV10 at 450 eV on a 1×1 k-mesh shifted off Γ began to relax 16 of their low structures, and went on with 8, of which 4 had the full settings. A potential also chose some of the relaxations' steps, but every structure here ends on DFT's own forces (at most 0.06 eV/Å, or 0.08 in the other relaxed methods).", "definitions": "A cluster is heaped if an atom sits on top of others, or stands over 1.2 Å above one and clearly further from the slab, so an upright one counts. Any other is called flat, and can be tilted, puckered or even three-dimensional. Either may be a saddle. One under which a bond of the slab has parted counts apart, as reacted. Reactions, alloying and defects weren't searched for. But for their difference, the energies are of the lower of flat and heaped, and a positive binding is a gain.", "known_errors": "This method missed our own marks against measurements. In r²SCAN+rVV10, dimers' binding on metals had a median error of 47% (0.09 eV; always guessing the measured median gives 34%), too strong in 6 of 14, with the right sign in 10 of 11 changes over 0.1 eV. Lone atoms' binding, nearly all on metals, had a median error of 26% (0.53 eV; always guessing the measured median gives 15%), too strong in 21 of 26, with the right sign in 48 of 62 changes over 0.1 eV. Whether the flat cluster of six is the lower gave the observed wetting in 50 of 59 pairs, and wrongly said 'wets' in 9 and 'does not wet' in 0, while guessing that metals alone are wetted gets 50. No nitride, silica or passivated face was among these. A search of twice the effort from another seed, on 25 random pairs of this sort, ended over 0.1 eV lower for 8 of 129 structures and as much higher for 1 (by at most 1.2 eV, or 11% of that one's binding against free atoms). It found 6 forms that the first hadn't, and missed 3. With a denser mesh (and a metal one layer thicker) or a wider sheet, the binding per atom of 12 clusters of four against free atoms moved by at most 0.09 eV (2%). Heaped less flat moved by at most 0.11 eV (10% of its mean size), but for one case whose new search missed the lowest heap, by 2.0 eV.", "energies_eV": {"heaped less flat, for the whole cluster (positive if flat is lower)": {"r²SCAN+rVV10": -0.1, "PBEsol": -0.13, "rev-vdW-DF2": -0.08, "HSE06+D3(BJ)": -0.06}, "binding per atom, against lone adatoms": {"r²SCAN+rVV10": 1.24, "PBEsol": 1.39, "rev-vdW-DF2": 1.21, "HSE06+D3(BJ)": 1.1}, "binding of the last atom, against a lone adatom": {"r²SCAN+rVV10": 2.47, "PBEsol": 2.77, "rev-vdW-DF2": 2.42, "HSE06+D3(BJ)": 2.2}, "energy per atom over the bulk metal": {"r²SCAN+rVV10": 2.23, "PBEsol": 2.24, "rev-vdW-DF2": 1.97}, "binding per atom, against free atoms": {"r²SCAN+rVV10": 1.59, "PBEsol": 1.5, "rev-vdW-DF2": 1.4, "HSE06+D3(BJ)": 1.35}}, "agreement_on_the_sign": {"heaped less flat, for the whole cluster (positive if flat is lower)": "all 4 methods agree", "binding per atom, against lone adatoms": "all 4 methods agree"}, "structures_in_r²SCAN+rVV10": {"surface_cell_ang": [[12.86, 0.0], [-2.05, 12.69]], "flat": {"shape": "a line", "raised_atoms": 0, "distances_between_neighbours_ang": [2.46], "each_atom's_nearest_in_the_slab_ang": ["F 3.15, F 3.21, O 3.58", "F 2.45"], "heights_over_the_clean_slab's_highest_atom_but_H_ang": [1.6, 0.8], "largest_move_of_a_slab_atom_but_H_ang": 0.08, "bader_charge_e": 0.03, "atoms'_Hirshfeld_moments_muB": [0.0, 0.0], "moment_of_the_cell_muB": 0.0, "highest_filled_and_lowest_empty_level_on_the_mesh_from_the_vacuum_eV": [-6.48, -3.79], "binding_within_the_cluster_lifted_off_and_frozen_eV": 2.47, "binding_of_that_frozen_cluster_to_the_slab_eV": 0.61, "distance_to_its_periodic_image_ang": 11.5, "atoms_from_its_middle_ang": ["Au -0.76 -0.88 0.40", "Au 0.76 0.88 -0.40"], "nearest_slab_atoms_ang": ["F 2.11 2.49 -1.67", "F 0.33 -3.35 -1.22", "F -3.44 -0.09 -1.20", "Si 2.07 1.90 -3.15", "O 0.57 1.56 -3.59"]}, "heaped": {"shape": "a line", "raised_atoms": 1, "distances_between_neighbours_ang": [2.46], "each_atom's_nearest_in_the_slab_ang": ["O 2.38", "F 3.62"], "heights_over_the_clean_slab's_highest_atom_but_H_ang": [0.3, 1.87], "largest_move_of_a_slab_atom_but_H_ang": 0.15, "bader_charge_e": -0.01, "atoms'_Hirshfeld_moments_muB": [0.0, 0.0], "moment_of_the_cell_muB": 0.0, "highest_filled_and_lowest_empty_level_on_the_mesh_from_the_vacuum_eV": [-6.4, -3.57], "binding_within_the_cluster_lifted_off_and_frozen_eV": 2.47, "binding_of_that_frozen_cluster_to_the_slab_eV": 0.71, "distance_to_its_periodic_image_ang": 11.3, "atoms_from_its_middle_ang": ["Au -0.84 0.44 -0.78", "Au 0.84 -0.44 0.78"], "nearest_slab_atoms_ang": ["O -2.31 1.28 -2.47", "O 0.09 1.51 -3.56", "F -3.95 -0.13 -1.07", "O -1.25 -1.93 -2.95", "Si -1.39 2.13 -3.52", "F 1.58 2.49 -1.61", "Si -3.68 0.40 -2.52"]}}, "states_in_HSE06+D3(BJ)": {"flat": {"moment_of_the_cell_muB": 0.0, "highest_filled_and_lowest_empty_level_on_the_mesh_from_the_vacuum_eV": [-6.84, -3.35]}, "heaped": {"moment_of_the_cell_muB": 0.0, "highest_filled_and_lowest_empty_level_on_the_mesh_from_the_vacuum_eV": [-6.77, -3.15]}, "clean slab": {"band_edges_from_the_vacuum_on_a_2x2_mesh_through_Gamma_eV": [-10.29, -2.06]}, "D3's_part_of_heaped_less_flat_which_can_jump_with_coordination_eV": -0.02}, "lone_adatom": {"binding_against_the_free_atom_eV": {"r²SCAN+rVV10": 0.35, "PBEsol": 0.11, "rev-vdW-DF2": 0.19, "HSE06+D3(BJ)": 0.25}, "in_r²SCAN+rVV10": {"each_atom's_nearest_in_the_slab_ang": ["O 3.10, O 3.21, O 3.22, F 3.29, O 3.31, F 3.42"], "heights_over_the_clean_slab's_highest_atom_but_H_ang": [0.55], "largest_move_of_a_slab_atom_but_H_ang": 0.06, "bader_charge_e": 0.03, "atoms'_Hirshfeld_moments_muB": [0.8], "moment_of_the_cell_muB": 1.0, "highest_filled_and_lowest_empty_level_on_the_mesh_from_the_vacuum_eV": [-6.41, -5.21]}}, "free_atom's_unpaired_electrons": {"r²SCAN+rVV10": 1.0, "PBEsol": 1.0, "rev-vdW-DF2": 1.0, "HSE06+D3(BJ)": 1.0}, "bulk_metal_cohesive_energy_eV": {"r²SCAN+rVV10": 3.82, "PBEsol": 3.73, "rev-vdW-DF2": 3.37}, "clean_slab_in_r²SCAN+rVV10": {"band_edges_from_the_vacuum_on_a_2x2_mesh_through_Gamma_eV": [-9.39, -2.32]}, "run_times": ["relaxations with a learned potential, and not DFT, 6 runs (105 to 106 atoms): 1 to 6 s each on one shared H100.", "search for a cluster's structures on the learned potential PET-MAD-S v1.6.0, 2 runs (105 to 106 atoms): 184 to 588 s each on 8 vCPUs (AMD EPYC).", "search for a cluster's structures on the learned potential PET-OMat-S v1.0.0, 2 runs (105 to 106 atoms): 264 to 624 s each on 8 vCPUs (AMD EPYC).", "r²SCAN+rVV10 points of a first look at a cluster, in the DFT code, 8 runs (105 to 106 atoms): 94 to 315 s each on 8 vCPUs (AMD EPYC, AMD EPYC 9755, Intel Xeon).", "r²SCAN+rVV10 points of a first look at a cluster (first steps chosen on PET-MAD-S v1.6.0, corrected to them), in the DFT code, 9 runs (105 to 106 atoms): 106 to 481 s each on 8 vCPUs (AMD EPYC, AMD EPYC 9755, Intel Xeon).", "r²SCAN+rVV10 points of a first look at a cluster (first steps chosen on PET-OMat-S v1.0.0, corrected to them), in the DFT code, 7 runs (105 to 106 atoms): 157 to 445 s each on 8 vCPUs (AMD EPYC 9755, Intel Xeon).", "r²SCAN+rVV10 points that relax a cluster, in the DFT code, 6 runs (105 to 106 atoms): 104 to 566 s each on 8 vCPUs (AMD EPYC 9755, Intel Xeon).", "r²SCAN+rVV10 points that relax a cluster (first steps chosen on PET-OMat-S v1.0.0, corrected to them), in the DFT code (106 atoms): 357 s on 8 vCPUs (Intel Xeon).", "r²SCAN+rVV10 points that relax a cluster, with the search for lower states, in the DFT code, 5 runs (105 to 106 atoms): 209 to 517 s each on 16 vCPUs (AMD EPYC, Intel Xeon, Intel Xeon 6975P-C).", "PBEsol points that relax a cluster, with the search for lower states, in the DFT code, 2 runs (106 atoms): 129 to 199 s each on 16 vCPUs (Intel Xeon, Intel Xeon 6975P-C).", "rev-vdW-DF2 points that relax a cluster, with the search for lower states, in the DFT code, 2 runs (106 atoms): 151 to 187 s each on 16 vCPUs (AMD EPYC, Intel Xeon 6975P-C).", "HSE06+D3(BJ) single point of a cluster on its slab, with the search for lower states, in the DFT code, 3 runs (105 to 106 atoms): 1,075 to 1,546 s each on 32 vCPUs (AMD EPYC 9755, Intel Xeon).", "r²SCAN+rVV10 single points of a cluster lifted off its slab, with the search for lower states, in the DFT code, 2 runs (2 atoms): 114 to 142 s each on 8 vCPUs (Intel Xeon).", "r²SCAN+rVV10 relaxation of a clean slab (104 atoms): 128 s on 16 vCPUs (AMD EPYC).", "test of whether clusters break a slab's bonds, on the learned potential PET-MAD-S v1.6.0 (108 atoms): 166 s on 4 vCPUs (Intel Xeon).", "test of whether clusters break a slab's bonds, on the learned potential PET-OMat-S v1.0.0 (108 atoms): 159 s on 4 vCPUs (Intel Xeon).", "drawing of a cluster's random starts, 14 runs (105 to 110 atoms): 3 to 4 s each on 4 vCPUs (AMD EPYC, Intel Xeon).", "r²SCAN+rVV10 points that relax a cluster (first steps chosen on PET-MAD-S v1.6.0, corrected to them), in the DFT code, 2 runs (105 atoms): 155 to 224 s each on 8 vCPUs (AMD EPYC, Intel Xeon).", "r²SCAN+rVV10 points that relax a cluster, with the search for lower states (first steps chosen on PET-MAD-S v1.6.0, corrected to them), in the DFT code (105 atoms): 342 s on 16 vCPUs (Intel Xeon).", "PBEsol relaxation of a clean slab, 2 runs (104 atoms): 28 to 77 s each on 16 vCPUs (AMD EPYC).", "PBEsol points that relax a cluster, with the search for lower states (first steps chosen on PET-MAD-S v1.6.0, corrected to them), in the DFT code (105 atoms): 158 s on 16 vCPUs (Intel Xeon 6975P-C).", "rev-vdW-DF2 relaxation of a clean slab, 2 runs (104 atoms): 52 to 108 s each on 16 vCPUs (AMD EPYC).", "rev-vdW-DF2 points that relax a cluster, with the search for lower states (first steps chosen on PET-MAD-S v1.6.0, corrected to them), in the DFT code (105 atoms): 304 s on 16 vCPUs (Intel Xeon).", "r²SCAN+rVV10 single point of a clean slab, with the search for lower states, in the DFT code (104 atoms): 101 s on 16 vCPUs (AMD EPYC).", "r²SCAN+rVV10 states of a free atom in the DFT code (1 atoms): 41 s on 8 vCPUs (AMD EPYC).", "r²SCAN+rVV10 relaxation of a bulk metal in the DFT code (1 atoms): 11 s on 8 vCPUs (AMD EPYC).", "r²SCAN+rVV10 single point of a clean slab, for its band edges, in the DFT code (104 atoms): 9 s on one H200.", "PBEsol single point of a clean slab, with the search for lower states, in the DFT code (104 atoms): 59 s on 16 vCPUs (AMD EPYC).", "PBEsol states of a free atom in the DFT code (1 atoms): 11 s on 8 vCPUs (AMD EPYC).", "PBEsol relaxation of a bulk metal in the DFT code (1 atoms): 8 s on 8 vCPUs (AMD EPYC).", "rev-vdW-DF2 single point of a clean slab, with the search for lower states, in the DFT code (104 atoms): 75 s on 16 vCPUs (AMD EPYC).", "rev-vdW-DF2 states of a free atom in the DFT code (1 atoms): 26 s on 8 vCPUs (AMD EPYC).", "rev-vdW-DF2 relaxation of a bulk metal in the DFT code (1 atoms): 9 s on 8 vCPUs (AMD EPYC).", "HSE06+D3(BJ) single point of a clean slab, with the search for lower states, in the DFT code (104 atoms): 43 s on one H200.", "HSE06+D3(BJ) states of a free atom in the DFT code (1 atoms): 36 s on 8 vCPUs (AMD EPYC).", "HSE06+D3(BJ) single point of a clean slab, for its band edges, in the DFT code (104 atoms): 10 s on one H100."]}